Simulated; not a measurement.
{"property": "wetting of a surface by a metal: the energies of its first pseudomorphic layers", "metal": "Pd", "substrate": "V(100)", "series": ["Whole layers on V(100), by the metal", "Whole layers of Pd, by the substrate"], "slab": "The slab was cut from the bulk crystal, and its lowest 2 atoms are held. Its cell has 10 atoms.", "method": "Plane-wave PAW DFT, with a dipole correction, a 16×16 k-mesh shifted off Γ and 0.15 eV of Gaussian smearing, from which the energies are extrapolated to none. r²SCAN+rVV10 (cutoff 450 eV) chose the structures. PBEsol (420 eV), rev-vdW-DF2 (420 eV) and RPBE (420 eV) relaxed those again wherever they give a value, with no wider search. Each of these has its own lattice constant. In the DFT code each final energy had a search for lower electronic states with collinear spins, which doesn't try every magnetic order. There is no spin–orbit, zero-point or thermal term, and no vibrations were calculated. The free atom is in each method's lowest state, which needn't be the real atom's.", "search": "Each layer has one atom in the face's smallest cell. It was relaxed from each deep hollow of the best stack so far. Each method then relaxed the best again from a shifted start with no symmetry, while the other places may be saddles. The buried layer began as the first, with its atom and the substrate's top one swapped. The face's smallest cell allows nothing with a longer period, such as a slightly denser or looser layer, a dislocation, a ripple, or an alloy or antiferromagnetic order within a layer, any of which could lie lower. The clean face is unreconstructed too, which favours wetting where the real one reconstructs.", "definitions": "A layer's energy is the best stack's with it less the best without it, for each atom, over the unstrained bulk metal. If the first is negative, a whole layer is lower than large islands on this bare surface, so the metal wets it in equilibrium. If it's positive, this pseudomorphic layer alone doesn't wet.", "known_errors": "This method missed our own mark against measurements. In r²SCAN+rVV10 the first layer's sign gave the observed growth in 29 of 35 pairs, and wrongly said 'wets' in 1 and 'does not wet' in 5, while guessing that metals alone are wetted gets 29. Most of the latter misses are cobalt's. Real growth needn't be in equilibrium, and no nitride or carbide was among those pairs. On twelve of their own faces, metals' layers, which should be zero, were within 0.04 eV of it (about 1% of their cohesive energies). The smallest cell can hold a layer that isn't stable. Growing a stack layer by layer can miss a lower one. ", "doubts": ["Bulk Pd is magnetic in r²SCAN+rVV10 and RPBE, which the real metal isn't.", "Some of these results are doubtful; see the notes after them."], "layers'_energies_over_the_bulk_metal_eV": {"layer 1": {"r²SCAN+rVV10": -1.14, "PBEsol": -1.16, "rev-vdW-DF2": -1.17, "RPBE": -1.21}, "layer 2": {"r²SCAN+rVV10": 0.05, "PBEsol": 0.08, "rev-vdW-DF2": 0.05, "RPBE": 0.02}, "layer 3": {"r²SCAN+rVV10": 0.15, "PBEsol": 0.13, "rev-vdW-DF2": 0.11, "RPBE": 0.11}}, "agreement_on_the_sign": {"layer 1": "all 4 methods agree", "layer 2": "too close to tell, as a value is within 0.04 eV of zero", "layer 3": "all 4 methods agree"}, "first_layer's_change_of_the_surface_energy_J_per_m2": {"r²SCAN+rVV10": -2.06, "PBEsol": -2.12, "rev-vdW-DF2": -2.12, "RPBE": -2.12}, "first_layer's_binding_against_free_atoms_eV": {"r²SCAN+rVV10": 5.58, "PBEsol": 5.6, "rev-vdW-DF2": 5.2, "RPBE": 4.3}, "first_layer_buried_under_the_substrate's_top_layer_over_lying_on_it_eV": {"r²SCAN+rVV10": 0.67, "PBEsol": 1.16, "rev-vdW-DF2": 1.13, "RPBE": 1.04}, "free_atom's_unpaired_electrons": {"r²SCAN+rVV10": 0.0, "PBEsol": 0.0, "rev-vdW-DF2": 0.0, "RPBE": 0.0}, "bulk_metal_cohesive_energy_eV": {"r²SCAN+rVV10": 4.44, "PBEsol": 4.44, "rev-vdW-DF2": 4.02, "RPBE": 3.09}, "in_r²SCAN+rVV10": {"surface_cell_ang": [[2.975, 0.0], [0.0, 2.975]], "bulk_metal": "fcc, with a = 3.890 Å", "principal_strains_of_the_layers_percent": {"against its own fcc (100)": [8.2, 8.2], "against bcc (100) at the same volume per atom": [-3.6, -3.6]}, "clean_slab": {"work_function_eV": 3.85}, "with 1 layer": {"neighbours_beneath_from_the_first_layer_up": ["4 V at 2.60 Å and 1 V at 2.95 Å, and straight above V at a depth of 2.95 Å"], "bader_charges_from_the_first_layer_up_e": [-0.67], "Hirshfeld_moments_from_the_first_layer_up_muB": [0.0], "top_layer's_d_band_centre_within_-10_to_8_eV_of_the_Fermi_level_eV": -2.81, "work_function_eV": 4.58, "atoms_ang": ["V 0.000 0.000 2.000", "V 1.488 1.488 3.488", "V 0.000 0.000 4.962", "V 1.488 1.488 6.477", "V 0.002 0.000 7.952", "V 1.491 1.488 9.437", "V 0.006 0.000 10.923", "V 1.495 1.488 12.443", "V 0.008 0.000 13.897", "V 1.497 1.488 15.322", "Pd 2.984 2.975 16.843"]}, "with 2 layers": {"neighbours_beneath_from_the_first_layer_up": ["4 V at 2.54 Å and 1 V at 2.89 Å, and straight above V at a depth of 2.89 Å", "4 Pd at 2.75 Å and 1 V at 3.20 Å, and straight above V at a depth of 3.20 Å"], "bader_charges_from_the_first_layer_up_e": [-0.6, -0.14], "Hirshfeld_moments_from_the_first_layer_up_muB": [0.0, 0.0], "top_layer's_d_band_centre_within_-10_to_8_eV_of_the_Fermi_level_eV": -1.48, "work_function_eV": 4.99, "atoms_ang": ["V 0.000 0.000 2.000", "V 1.488 1.488 3.488", "V -0.004 0.000 4.962", "V 1.479 1.488 6.481", "V -0.012 0.000 7.956", "V 1.473 1.488 9.438", "V -0.018 0.000 10.933", "V 1.468 1.488 12.436", "V -0.021 0.000 13.888", "V 1.466 1.488 15.352", "Pd 2.954 2.975 16.779", "Pd 4.441 4.463 18.553"]}, "with 3 layers": {"neighbours_beneath_from_the_first_layer_up": ["4 V at 2.56 Å and 1 V at 2.91 Å, and straight above V at a depth of 2.91 Å", "4 Pd at 2.77 Å, and straight above V at a depth of 3.27 Å", "4 Pd at 2.69 Å, and straight above Pd at a depth of 3.48 Å"], "bader_charges_from_the_first_layer_up_e": [-0.62, -0.06, -0.04], "Hirshfeld_moments_from_the_first_layer_up_muB": [0.0, 0.02, 0.04], "top_layer's_d_band_centre_within_-10_to_8_eV_of_the_Fermi_level_eV": -1.49, "work_function_eV": 5.09, "atoms_ang": ["V 0.000 0.000 2.000", "V 1.488 1.488 3.488", "V -0.002 0.000 4.963", "V 1.481 1.488 6.480", "V -0.011 0.000 7.955", "V 1.472 1.488 9.439", "V -0.017 0.000 10.929", "V 1.470 1.488 12.438", "V -0.017 0.000 13.897", "V 1.471 1.488 15.345", "Pd 2.959 2.975 16.808", "Pd 4.447 4.463 18.613", "Pd 5.935 5.950 20.291"]}, "with the buried layer": {"top_atoms_ang": ["V 1.460 1.488 12.417", "V -0.028 0.000 13.808", "Pd 1.459 1.488 15.446", "V 2.946 2.975 17.176"]}}, "notes_on_the_results": {"doubts": ["The clean slab is magnetic in r²SCAN+rVV10 and RPBE, which may be an artefact, and the energies there include whatever of that magnetism the metal quenches."]}, "run_times": ["r²SCAN+rVV10 relaxation of a bulk metal in the DFT code, 2 runs (1 atoms): 9 to 10 s each on 8 vCPUs (AMD EPYC).", "r²SCAN+rVV10 relaxation of a clean slab (10 atoms): 377 s on 16 vCPUs (AMD EPYC).", "r²SCAN+rVV10 relaxation of whole layers, with the search for lower states, in the DFT code, 4 runs (11 to 13 atoms): 360 to 514 s each on 8 vCPUs (AMD EPYC).", "r²SCAN+rVV10 relaxation of whole layers from a shifted start, with no symmetry, in the DFT code, 8 runs (11 to 13 atoms): 187 to 533 s each on 8 vCPUs (AMD EPYC, Intel Xeon).", "PBEsol relaxation of a bulk metal in the DFT code, 2 runs (1 atoms): 7 to 11 s each on 8 vCPUs (AMD EPYC).", "PBEsol relaxation of a clean slab (10 atoms): 21 s on 16 vCPUs (AMD EPYC).", "PBEsol relaxation of whole layers, with the search for lower states, in the DFT code, 4 runs (11 to 13 atoms): 254 to 350 s each on 8 vCPUs (AMD EPYC).", "PBEsol relaxation of whole layers from a shifted start, with no symmetry, in the DFT code, 4 runs (11 to 13 atoms): 88 to 240 s each on 8 vCPUs (AMD EPYC).", "rev-vdW-DF2 relaxation of a bulk metal in the DFT code, 2 runs (1 atoms): 9 to 11 s each on 8 vCPUs (AMD EPYC).", "rev-vdW-DF2 relaxation of a clean slab (10 atoms): 24 s on 16 vCPUs (AMD EPYC).", "rev-vdW-DF2 relaxation of whole layers, with the search for lower states, in the DFT code, 4 runs (11 to 13 atoms): 166 to 247 s each on 8 vCPUs (AMD EPYC).", "rev-vdW-DF2 relaxation of whole layers from a shifted start, with no symmetry, in the DFT code, 4 runs (11 to 13 atoms): 139 to 207 s each on 8 vCPUs (AMD EPYC).", "RPBE relaxation of a bulk metal in the DFT code, 2 runs (1 atoms): 10 to 12 s each on 8 vCPUs (AMD EPYC).", "RPBE relaxation of a clean slab (10 atoms): 34 s on 16 vCPUs (AMD EPYC).", "RPBE relaxation of whole layers, with the search for lower states, in the DFT code, 4 runs (11 to 13 atoms): 205 to 431 s each on 8 vCPUs (AMD EPYC).", "RPBE relaxation of whole layers from a shifted start, with no symmetry, in the DFT code, 4 runs (11 to 13 atoms): 137 to 191 s each on 8 vCPUs (AMD EPYC).", "r²SCAN+rVV10 single point of a clean slab, with the search for lower states, in the DFT code (10 atoms): 123 s on 16 vCPUs (AMD EPYC).", "r²SCAN+rVV10 states of a free atom in the DFT code (1 atoms): 108 s on 8 vCPUs (AMD EPYC).", "PBEsol single point of a clean slab, with the search for lower states, in the DFT code (10 atoms): 49 s on 16 vCPUs (AMD EPYC).", "PBEsol states of a free atom in the DFT code (1 atoms): 14 s on 8 vCPUs (AMD EPYC).", "rev-vdW-DF2 single point of a clean slab, with the search for lower states, in the DFT code (10 atoms): 58 s on 16 vCPUs (AMD EPYC).", "rev-vdW-DF2 states of a free atom in the DFT code (1 atoms): 28 s on 8 vCPUs (AMD EPYC).", "RPBE single point of a clean slab, with the search for lower states, in the DFT code (10 atoms): 94 s on 16 vCPUs (AMD EPYC).", "RPBE states of a free atom in the DFT code (1 atoms): 18 s on 8 vCPUs (AMD EPYC)."]}